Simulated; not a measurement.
{"series": "Light impurities in Zr, at vacancies", "what_changes": "the guest", "about": "These values are gathered from the members' own records, and the series may have further members that aren't given here. A pair of members is compared in the methods that have both. The methods disagree on it if two put it in opposite orders, each by more than any stated margin, and it's otherwise too close to tell if one is within that margin. Signs are counted likewise. A percentage is null where the mean size is within the margin. Agreement between methods doesn't show that they're right.", "quantities": [{"quantity": "the static solution energy from the guest's element, with the removed atom going to its own pure element, in eV", "methods_and_checks": [{"for": ["H"], "about": "Calculated in VASP, in an ideal crystal, at r²SCAN's structures, which began from learned potentials' searches. The other methods are single points. A check against measurements of hydrogen in metals met our marks for the heats of solution, solubilities and vacancies' binding or dissociation energies."}, {"for": ["B", "C", "N", "O"], "about": "Calculated in VASP, in an ideal crystal, at r²SCAN's structures, which began from learned potentials' searches. The other methods are single points. A check against measurements of B, C, N or O in metals missed our marks for the heats of solution."}, {"for": ["F"], "about": "Calculated in VASP, in an ideal crystal, at r²SCAN's structures, which began from learned potentials' searches. The other methods are single points. We found no sound measurement for this sort of guest and host, so these values are unchecked."}], "members": [{"member": "H", "note": "The guest's element is taken as H₂ gas.", "r²SCAN": 1.46, "r²SCAN+rVV10": 1.53, "PBEsol": 1.39, "RPBE": 1.46}, {"member": "B", "note": "The guest's element is taken as α-rhombohedral B. The guest is hardly bound, or repelled, at the places tried near that vacancy, and one further off may bind it more.", "r²SCAN": 1.69, "r²SCAN+rVV10": 1.82, "PBEsol": 1.77, "RPBE": 1.49}, {"member": "C", "note": "The guest's element is taken as diamond, which is not its standard state. The guest is hardly bound, or repelled, at the places tried near that vacancy, and one further off may bind it more.", "r²SCAN": 0.38, "r²SCAN+rVV10": 0.5, "PBEsol": 0.55, "RPBE": 0.33}, {"member": "N", "note": "The guest's element is taken as N₂ gas. The guest is hardly bound, or repelled, at the places tried near that vacancy, and one further off may bind it more.", "r²SCAN": -1.33, "r²SCAN+rVV10": -1.35, "PBEsol": -1.32, "RPBE": -0.85}, {"member": "O", "note": "The guest's element is taken as O₂ gas. The guest is hardly bound, or repelled, at the places tried near that vacancy, and one further off may bind it more.", "r²SCAN": -3.73, "r²SCAN+rVV10": -3.75, "PBEsol": -3.56, "RPBE": -3.08}, {"member": "F", "note": "The guest's element is taken as F₂ gas.", "r²SCAN": -2.5, "r²SCAN+rVV10": -2.5, "PBEsol": -2.14, "RPBE": -1.86}], "agreement": {"margin": 0.03, "all methods": {"on_each_member's_sign": {"agree": 6, "disagree": 0}, "on_each_pair's_order": {"agree": 14, "disagree": 0, "too_close_to_tell": 1}}, "r²SCAN+rVV10 against r²SCAN": {"on_each_member's_sign": {"agree": 6, "disagree": 0}, "on_each_pair's_order": {"agree": 15, "disagree": 0}, "mean_difference": 0.0467, "mean_absolute_difference_as_percent_of_the_mean_size": 3.2, "mean_absolute_difference_in_changes_between_members_as_percent_of_their_mean_size": 3.0}, "PBEsol against r²SCAN": {"on_each_member's_sign": {"agree": 6, "disagree": 0}, "on_each_pair's_order": {"agree": 15, "disagree": 0}, "mean_difference": 0.12, "mean_absolute_difference_as_percent_of_the_mean_size": 7.8, "mean_absolute_difference_in_changes_between_members_as_percent_of_their_mean_size": 6.7}, "RPBE against r²SCAN": {"on_each_member's_sign": {"agree": 6, "disagree": 0}, "on_each_pair's_order": {"agree": 14, "disagree": 0, "too_close_to_tell": 1}, "mean_difference": 0.253, "mean_absolute_difference_as_percent_of_the_mean_size": 18.2, "mean_absolute_difference_in_changes_between_members_as_percent_of_their_mean_size": 16.7}}}, {"quantity": "the static binding energy of an interstitial guest to the vacancy, positive where they attract, in eV", "methods_and_checks": [{"for": ["H"], "about": "Calculated in VASP, in an ideal crystal, at r²SCAN's structures, which began from learned potentials' searches. The other methods are single points. A check against measurements of hydrogen in metals met our marks for the heats of solution, solubilities and vacancies' binding or dissociation energies."}, {"for": ["B", "C", "N", "O"], "about": "Calculated in VASP, in an ideal crystal, at r²SCAN's structures, which began from learned potentials' searches. The other methods are single points. A check against measurements of B, C, N or O in metals missed our marks for the heats of solution."}, {"for": ["F"], "about": "Calculated in VASP, in an ideal crystal, at r²SCAN's structures, which began from learned potentials' searches. The other methods are single points. We found no sound measurement for this sort of guest and host, so these values are unchecked."}], "members": [{"member": "H", "r²SCAN": 0.28, "r²SCAN+rVV10": 0.28, "PBEsol": 0.21, "RPBE": 0.25}, {"member": "B", "note": "The guest is hardly bound, or repelled, at the places tried near that vacancy, and one further off may bind it more.", "r²SCAN": -0.03, "r²SCAN+rVV10": -0.04, "PBEsol": -0.05, "RPBE": -0.03}, {"member": "C", "note": "The guest is hardly bound, or repelled, at the places tried near that vacancy, and one further off may bind it more.", "r²SCAN": -0.06, "r²SCAN+rVV10": -0.07, "PBEsol": -0.06, "RPBE": -0.05}, {"member": "N", "note": "The guest is hardly bound, or repelled, at the places tried near that vacancy, and one further off may bind it more.", "r²SCAN": -0.53, "r²SCAN+rVV10": -0.55, "PBEsol": -0.55, "RPBE": -0.45}, {"member": "O", "note": "The guest is hardly bound, or repelled, at the places tried near that vacancy, and one further off may bind it more.", "r²SCAN": -0.01, "r²SCAN+rVV10": -0.03, "PBEsol": -0.03, "RPBE": 0.06}, {"member": "F", "r²SCAN": 0.56, "r²SCAN+rVV10": 0.55, "PBEsol": 0.56, "RPBE": 0.6}], "agreement": {"margin": 0.03, "all methods": {"on_each_member's_sign": {"agree": 4, "disagree": 0, "too_close_to_tell": 2}, "on_each_pair's_order": {"agree": 12, "disagree": 0, "too_close_to_tell": 3}}, "r²SCAN+rVV10 against r²SCAN": {"on_each_member's_sign": {"agree": 4, "disagree": 0, "too_close_to_tell": 2}, "on_each_pair's_order": {"agree": 13, "disagree": 0, "too_close_to_tell": 2}, "mean_difference": -0.0117, "mean_absolute_difference_as_percent_of_the_mean_size": 4.8, "mean_absolute_difference_in_changes_between_members_as_percent_of_their_mean_size": 2.0}, "PBEsol against r²SCAN": {"on_each_member's_sign": {"agree": 4, "disagree": 0, "too_close_to_tell": 2}, "on_each_pair's_order": {"agree": 12, "disagree": 0, "too_close_to_tell": 3}, "mean_difference": -0.0217, "mean_absolute_difference_as_percent_of_the_mean_size": 8.8, "mean_absolute_difference_in_changes_between_members_as_percent_of_their_mean_size": 6.3}, "RPBE against r²SCAN": {"on_each_member's_sign": {"agree": 4, "disagree": 0, "too_close_to_tell": 2}, "on_each_pair's_order": {"agree": 13, "disagree": 0, "too_close_to_tell": 2}, "mean_difference": 0.0283, "mean_absolute_difference_as_percent_of_the_mean_size": 15.6, "mean_absolute_difference_in_changes_between_members_as_percent_of_their_mean_size": 12.2}}}]}